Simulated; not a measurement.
{"material": "amorphous As₁₆Sb₁₃S₅₉.₆Te₁₁.₄", "family": "chalcogenide glasses", "design": {"Ge": 0, "As": 16, "Sb": 13, "Si": 0, "Ga": 0, "chalcogens": {"S": 84, "Te": 16}}, "nominal_atomic_percent": {"As": 16, "Sb": 13, "S": 59.64, "Te": 11.36}, "method": "One small cell of this glass. Two learned potentials were used, both NEPs fitted to r²SCAN-D3. The second is the first, fitted further with 1,739 structures of Sb with S, Se or Te. The second quenched this cell from the melt, at the density of its own larger glasses. The first's quench, which is also among the runs, only gave the glass's own record its density. r²SCAN-D3 in the DFT code relaxed the atoms without spin, with the volume held, and HSE06 was run on the result. A gap lies between a cell's highest filled and lowest empty levels at Γ. The gap without tail states leaves about four orbitals per hundred atoms out of each band. The formation energy is from the elements' crystals, with no correction. The quench is many orders of magnitude faster than any real melt's, and the glass has no hydrogen or pores, so a deposited film may be denser or lighter. This composition may crystallise or unmix when it is really melted. The potentials' structures are approximate, which can leave the gaps a little too narrow, and the second's haven't been compared with measurements. No glass with Sb and without Ge was compared with measurements.", "check_against_measurements": "None of these values has been checked against measurements.", "atoms_in_the_cell": {"As": 12, "S": 46, "Sb": 10, "Te": 9}, "shows_crystalline_order": false, "formation_energy_ev_per_atom": -0.058, "r2scan_gap_ev": null, "r2scan_gap_without_tail_states_ev": 1.68, "hse06_gap_ev": null, "hse06_gap_without_tail_states_ev": 2.18, "relaxation": {"converged": true, "largest_force_left_ev_per_angstrom": 0.031}, "structure_from_the_learned_potential": {"cubic_cell_side_angstrom": 12.794, "positions_angstrom": {"As": [[4.78, 5.723, 5.549], [5.284, 11.244, 4.553], [3.062, 1.908, 8.577], [1.42, 2.144, 3.043], [2.608, 7.05, 6.139], [6.481, 1.343, 9.456], [10.002, 8.015, 7.598], [1.015, 2.581, 6.338], [10.029, 0.083, 11.488], [3.02, 10.23, 7.712], [5.829, 5.897, 2.312], [9.285, 0.405, 7.937]], "S": [[6.062, 6.387, 7.253], [9.1, 6.174, 2.186], [1.255, 12.742, 3.628], [7.997, 0.786, 6.113], [12.362, 9.86, 4.602], [2.642, 11.502, 10.749], [3.011, 7.171, 9.23], [10.634, 1.526, 3.834], [4.142, 8.848, 9.151], [0.031, 0.558, 9.797], [5.628, 7.226, 4.099], [9.646, 9.552, 2.14], [4.432, 1.793, 10.374], [7.562, 7.955, 12.323], [8.102, 11.651, 10.922], [4.556, 0.001, 6.086], [2.687, 2.747, 4.87], [2.925, 1.442, 1.512], [6.702, 3.077, 8.028], [4.72, 11.763, 7.853], [10.268, 11.339, 7.057], [12.459, 4.111, 5.318], [9.997, 5.783, 8.081], [9.721, 0.069, 0.905], [3.86, 4.798, 2.519], [7.01, 10.278, 5.642], [12.531, 7.865, 1.574], [2.992, 7.86, 1.099], [12.38, 6.781, 10.553], [10.857, 2.019, 7.538], [3.278, 4.09, 7.966], [3.546, 9.131, 5.817], [12.125, 10.319, 11.527], [12.217, 2.517, 0.681], [4.867, 7.414, 0.517], [1.734, 6.863, 4.136], [12.684, 7.777, 7.138], [9.412, 2.303, 11.035], [7.572, 7.07, 10.516], [7.39, 2.348, 11.35], [7.241, 3.93, 3.529], [9.111, 10.082, 10.069], [9.458, 7.808, 5.472], [10.648, 5.106, 2.892], [5.956, 2.555, 4.128], [1.11, 2.295, 9.801]], "Sb": [[8.988, 11.635, 4.914], [12.462, 5.586, 8.325], [9.925, 2.501, 1.681], [5.331, 4.858, 9.101], [10.085, 3.266, 5.494], [12.05, 10.196, 2.179], [0.731, 12.304, 11.98], [4.229, 3.312, 0.609], [10.122, 7.754, 0.516], [11.978, 7.398, 4.688]], "Te": [[0.258, 0.057, 5.799], [6.8, 10.57, 1.363], [2.254, 4.636, 11.85], [4.542, 11.165, 12.483], [7.461, 8.903, 8.717], [2.789, 10.238, 1.73], [6.511, 0.193, 2.824], [1.044, 8.697, 10.526], [0.311, 4.765, 1.036]]}}, "structure_relaxed_by_dft": {"cubic_cell_side_angstrom": 12.794, "positions_angstrom": {"As": [[5.011, 5.253, 5.733], [5.206, 11.22, 4.76], [2.836, 2.027, 8.705], [1.557, 2.225, 2.878], [2.369, 7.489, 6.2], [6.134, 1.104, 9.867], [10.01, 8.15, 7.404], [1.049, 2.655, 6.167], [10.034, 0.184, 11.572], [2.61, 10.335, 8.092], [5.978, 5.823, 2.445], [9.521, 0.311, 7.96]], "S": [[6.216, 6.026, 7.537], [9.211, 5.911, 1.638], [1.378, 0.011, 3.425], [8.1, 0.595, 6.253], [12.442, 10.06, 4.365], [2.633, 10.956, 10.846], [3.394, 7.333, 10.051], [10.48, 1.427, 3.749], [4.147, 8.712, 8.754], [0.158, 0.264, 9.334], [5.856, 6.88, 4.424], [9.797, 9.582, 1.981], [4.071, 1.725, 10.629], [7.636, 7.895, 12.451], [8.407, 11.371, 11.392], [4.293, 12.742, 6.275], [2.75, 2.845, 4.767], [3.197, 1.593, 1.451], [6.459, 2.65, 8.282], [4.462, 11.741, 8.019], [10.517, 11.275, 7.088], [12.371, 4.119, 5.206], [9.994, 5.862, 7.64], [9.796, 0.116, 0.98], [3.902, 4.943, 2.505], [6.781, 10.136, 5.892], [12.759, 7.933, 1.619], [3.405, 7.739, 0.735], [12.004, 6.85, 10.43], [10.993, 2.007, 7.449], [3.142, 4.238, 8.286], [2.796, 9.68, 5.863], [11.976, 10.331, 11.565], [12.178, 2.505, 0.529], [4.535, 7.637, 11.927], [1.888, 7.0, 4.103], [0.198, 7.894, 7.051], [9.02, 2.211, 11.043], [7.703, 7.0, 10.625], [7.109, 2.121, 11.724], [7.24, 4.105, 3.318], [9.337, 10.07, 10.074], [9.384, 8.335, 5.375], [10.688, 5.075, 2.814], [6.101, 3.379, 4.832], [0.853, 2.158, 9.837]], "Sb": [[8.939, 11.229, 5.123], [12.375, 5.769, 8.212], [9.962, 2.584, 1.597], [5.368, 4.593, 9.343], [10.051, 3.167, 5.453], [12.187, 10.334, 1.93], [0.776, 12.26, 11.612], [4.177, 3.626, 0.466], [10.117, 7.802, 0.298], [12.245, 7.579, 4.139]], "Te": [[0.176, 0.217, 5.503], [6.787, 10.585, 1.647], [2.054, 4.681, 11.764], [4.811, 11.199, 12.487], [7.587, 8.849, 8.961], [3.195, 10.151, 1.571], [6.711, 0.015, 3.186], [0.838, 8.642, 10.799], [0.088, 4.829, 0.913]]}}, "notes_on_the_results": {"why_null": "Values of r2scan_gap_ev and hse06_gap_ev that aren't known to be sound are left out."}, "run_times": ["the first learned potential's quench at 0.5 K/ps in LAMMPS, 4 melts to a run, 4 runs (399 to 401 atoms): 5,185 to 7,538 s each on 4 vCPUs (AMD EPYC, Intel Xeon).", "the second learned potential's quench at 0.5 K/ps in LAMMPS, 16 melts to a run: 8,903 s on 16 vCPUs (AMD EPYC).", "the second learned potential's quench of small cells in LAMMPS, 6 cells to a run: 144 s on 8 vCPUs (AMD EPYC).", "r²SCAN-D3 relaxation of the atoms in the DFT code, 6 cells to a run: 210 s on 16 vCPUs (AMD EPYC).", "HSE06 single point, 6 cells to a run: 264 s on 16 vCPUs (Intel Xeon).", "r²SCAN-D3 single point, 6 cells to a run: 74 s on 16 vCPUs (Intel Xeon)."]}